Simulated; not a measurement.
{"series": "Wet etching of SiH₂(SiH₃)–Cl, with 3 further water molecules", "what_changes": "the etchant", "about": "These values are gathered from the members' own records, and the series may have further members that aren't given here. A pair of members is compared in the methods that have both. The methods disagree on it if two put it in opposite orders, each by more than any stated margin, and it's otherwise too close to tell if one is within that margin. Signs are counted likewise. A percentage is null where the mean size is within the margin. Agreement between methods doesn't show that they're right.", "quantities": [{"quantity": "the free-energy barrier at 25 °C, in kJ/mol, as the largest rise from the separate reactants, their complex or an intermediate", "methods_and_checks": ["Each cluster is a free molecule, whose name gives the bond that breaks after a dash, or as atoms 1 and 2 of its SMILES, and one step's rate isn't a film's etch rate. The functionals' values are def2-TZVPD single points by PySCF 2.15.1, in SMD water unless another continuum is named, on B3LYP-D4's structures, which a learned potential proposed, and with B3LYP-D4's vibrations. Any CCSD(T) is Psi4 1.11's DLPNO, with MP2's correction to the basis limit and ωB97M-V's solvation. The separate reactants are the cluster alone, and the etchant with its waters, each at 1 mol/L but for water, which is pure. Every method's barrier is along the path whose top is the lowest found by ωB97M-V, though it may start from a minimum beside that path, and every method's highest free energy is on that same path, which needn't be the lowest by the other methods. These calculations missed their check against measurements. ωB97M-V's barriers are 13 kJ/mol (17%) off on average for molecules in water, and order 49 of 53 clearly different pairs rightly, but its differences are about as far off as the measured ones are large. Against films' etch rates it's 27 kJ/mol (30%) off for Si, Ge and their compounds, and 44 (54%) too low for metals' oxides. It orders only 24 of 35 clear pairs of films rightly, and wrongly makes nitride faster than silica in dilute HF, and Ge slower than Si in H₂O₂.", {"for": ["OH⁻", "H₃O⁺ (hydrolysis)", "water, helped by HF"], "about": "Water's own path also runs in such a bath, so a barrier above water's doesn't mean that this etchant slows the step."}, {"for": ["H₃O⁺ (hydrolysis)"], "about": "H₃O⁺ has to stay beside the bond, and one of its own few waters attacks, so its barrier is probably higher than in a bath. "}], "members": [{"member": "water", "note": "Associative. Its record lists a doubt.", "ωB97M-V": 23.6, "PBE0-D3(BJ)": 24.4, "r²SCAN-D4": 23.3, "LC-ωPBE-D3(BJ)": 23.9, "CCSD(T)": 35.4, "ωB97M-V in C-PCM": 25.0}, {"member": "OH⁻", "note": "Direct. Its record lists a doubt.", "ωB97M-V": 28.9, "PBE0-D3(BJ)": 31.3, "r²SCAN-D4": 28.3, "LC-ωPBE-D3(BJ)": 30.4, "CCSD(T)": 31.4, "ωB97M-V in C-PCM": 33.6}, {"member": "H₃O⁺ (hydrolysis)", "note": "Associative.", "PBE0-D3(BJ)": 64.8, "r²SCAN-D4": 59.8, "LC-ωPBE-D3(BJ)": 68.7, "CCSD(T)": 77.9, "ωB97M-V in C-PCM": 80.5}, {"member": "water, helped by HF", "note": "Associative. Its record lists a doubt.", "ωB97M-V": 33.5, "PBE0-D3(BJ)": 37.1, "r²SCAN-D4": 35.5, "LC-ωPBE-D3(BJ)": 35.3, "CCSD(T)": 43.6, "ωB97M-V in C-PCM": 40.0}]}, {"quantity": "the path's highest free energy above the separate reactants at 25 °C, in kJ/mol", "methods_and_checks": ["Each cluster is a free molecule, whose name gives the bond that breaks after a dash, or as atoms 1 and 2 of its SMILES, and one step's rate isn't a film's etch rate. The functionals' values are def2-TZVPD single points by PySCF 2.15.1, in SMD water unless another continuum is named, on B3LYP-D4's structures, which a learned potential proposed, and with B3LYP-D4's vibrations. Any CCSD(T) is Psi4 1.11's DLPNO, with MP2's correction to the basis limit and ωB97M-V's solvation. The separate reactants are the cluster alone, and the etchant with its waters, each at 1 mol/L but for water, which is pure. Every method's barrier is along the path whose top is the lowest found by ωB97M-V, though it may start from a minimum beside that path, and every method's highest free energy is on that same path, which needn't be the lowest by the other methods. These calculations missed their check against measurements. ωB97M-V's barriers are 13 kJ/mol (17%) off on average for molecules in water, and order 49 of 53 clearly different pairs rightly, but its differences are about as far off as the measured ones are large. Against films' etch rates it's 27 kJ/mol (30%) off for Si, Ge and their compounds, and 44 (54%) too low for metals' oxides. It orders only 24 of 35 clear pairs of films rightly, and wrongly makes nitride faster than silica in dilute HF, and Ge slower than Si in H₂O₂.", {"for": ["OH⁻", "H₃O⁺ (hydrolysis)", "water, helped by HF"], "about": "Water's own path also runs in such a bath, so a barrier above water's doesn't mean that this etchant slows the step."}, {"for": ["H₃O⁺ (hydrolysis)"], "about": "H₃O⁺ has to stay beside the bond, and one of its own few waters attacks, so its barrier is probably higher than in a bath. "}], "members": [{"member": "water", "ωB97M-V": 23.6, "PBE0-D3(BJ)": 24.4, "r²SCAN-D4": 23.3, "LC-ωPBE-D3(BJ)": 23.9, "CCSD(T)": 35.4, "ωB97M-V in C-PCM": 25.0}, {"member": "OH⁻", "ωB97M-V": 28.9, "PBE0-D3(BJ)": 31.3, "r²SCAN-D4": 28.3, "LC-ωPBE-D3(BJ)": 30.4, "CCSD(T)": 31.4, "ωB97M-V in C-PCM": 33.6}, {"member": "H₃O⁺ (hydrolysis)", "PBE0-D3(BJ)": 64.8, "r²SCAN-D4": 59.8, "LC-ωPBE-D3(BJ)": 68.7, "CCSD(T)": 77.9, "ωB97M-V in C-PCM": 80.5}, {"member": "water, helped by HF", "ωB97M-V": 33.5, "PBE0-D3(BJ)": 37.1, "r²SCAN-D4": 35.5, "LC-ωPBE-D3(BJ)": 35.3, "CCSD(T)": 43.6, "ωB97M-V in C-PCM": 40.0}]}]}